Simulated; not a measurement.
{"series": "Thermal ALD on Ir(111) from Ir(C2H4)2Cp", "what_changes": "the co-reactant", "about": "These values are gathered from the members' own records, and the series may have further members that aren't given here. A pair of members is compared in the methods that have both. The methods disagree on it if two put it in opposite orders, each by more than any stated margin, and it's otherwise too close to tell if one is within that margin. Signs are counted likewise. A percentage is null where the mean size is within the margin. Agreement between methods doesn't show that they're right.", "quantities": [{"quantity": "the lowest temperature at which the film grows, limited or not, in K", "methods_and_checks": ["Our own mean-field simulations of thermal ALD on one face of the film, every 25 °C from 50 to 650 °C, with rate constants from plane-wave DFT: rev-vdW-DF2's structures and vibrations, and each functional's single points. Doses are 10 Pa of the precursor for 2 s and 100 Pa of each co-reactant for 10 s. optB88-vdW is close kin to rev-vdW-DF2, and RPBE has no dispersion, which can give a molecule a false barrier to landing. The model has only the film's own surface and buries free carbon only where a quantity says so, so it can miss the decomposition that ends a real window. It assumes that by-products never return, so that an uphill cycle can run, that a dose of Si or B limits itself, and that just one layer of a compound film can react in a cycle, and mixes freely. It also assumes that H and a co-reactant's own species don't crowd the precursor's, though in DFT's layers they do. Many windows rest on that, so a note gives rev-vdW-DF2's value with shared crowding where it differs. Each cycle has its own list of steps, whose choice can change a carbon-bearing precursor's growth hundreds of times, and decide whether there is any. A full layer can jam, since a step's products need their whole size in it, which can give a false lack of growth. Growth can be very sensitive to those sizes: making one residue 7% smaller cut one cycle's a hundredfold, and giving fragments that differ only in H their own sizes, in place of one, moved some onsets by over 200 K, in several functionals alike. Growth counts as the film's where it's near its composition, the precursor doesn't go on depositing with its residues, and no one foreign solid stays favoured, with over one atom a nm² of its foreign elements on the face, through all the doses (in unlimited growth, the precursor's) of the last cycle, or of most of the last ones where they swing. One usually is after some dose, so a real film may be impure. Growth doesn't count as self-limited where a longer dose of the precursor, or of a co-reactant with Al or Zn, was found to raise the deposit steeply, to several layers. All four functionals put every checked deposition from a halide, a carbonyl or RuO4 too far uphill, by about half of its enthalpy's mean size, so a lack of growth, or etching, may be false even where they agree. This model missed our pass mark against published processes (70% of each outcome right, and temperatures within 50 K, better than guessing their median and 75% in order). So did an earlier version, whose cases guided its changes. It ran at its own doses, on flat faces, and is fitted to no case, but wasn't built blind to any. Growth counted, self-limited or not, at any temperature that the paper tried, unless one foreign solid stayed favoured. The figures are rev-vdW-DF2's. Its new cases are too few for a pass. Of 6 processes that grew the metal, it grew it in 3, but all of those are just old cases with one more dose. In 6 that grew an oxide or a nitride, it grew no metal, but nothing else either. For 7 precursors, its temperatures of decomposition were a mean 219 K from the published ones (42% of the absolute temperature; +162 K with its sign), or 120 K (23%; +40 K) if their carbon can become graphite, against 85 K for guessing their median. Many of the published ones are only upper bounds, and one is disputed. On the old cases, which are no test of the changes, it grew the metal in 19 of the 24 that did (RPBE in 4, and rev-vdW-DF2 in 2 if every adsorbate crowds every other), and wrongly in 3 of the 11 that didn't. It was off by 78 K (16%; +58 K) in 18 lowest reported temperatures of growth, against 47 K for guessing, and by 267 K (50%; +255 K) in 8 of decomposition, or 126 K (24%; +37 K) with graphite, against 86 K. Temperatures outside 50 to 650 °C count as those ends, and without graphite 9 of the 15 precursors didn't decompose below 650 °C. Most of the processes that grew the metal burn the ligands of Ru, Rh or Ir, and none confirms the model's growth from a chloride, or of a silicide or an aluminide. The model also missed our pass mark on published processes for Co, Cu, Ni, Pt, W and four nitrides, with no silicide or aluminide among them. They were listed beforehand, but the model was then changed after runs on closely related cycles, and a few weren't calculated. In rev-vdW-DF2 it grew the metal in 13 of 15 that did (7 if every adsorbate crowds every other, and 4 in RPBE), though two of those were only a Cu precursor's own decomposition. The count stayed at 13 until more of nitrogen's steps were added, which made it 14, but that came after these results had been seen, so the gain is no test. It grew the metal in just 2 of 12 more that had been set aside as poorer tests. It grew a conducting nitride in 2 of 10 that did, and only from 450 °C. Of 28 that gave an oxide, another nitride or nothing, it wrongly grew the conductor in 11 (4 with that crowding), and nothing in 14. With O₂ or O₃ as the only co-reactant, all 12 processes of Co, Cu, Ni and W really gave oxides, but it gave the metal in 7. It was off by a mean 122 K (23% of the absolute temperature; +89 K with its sign) in 11 lowest reported temperatures of growth, most of all on the nitrides, against 79 K for guessing their median. In 11 temperatures of decomposition, many only bounds and none on Cu or Ni, it was off by 264 K (51%; +264 K), or 135 K (26%; +84 K) with graphite, against 66 K. Those figures count as 650 °C the 2 that didn't grow below that, and the 7 that didn't decompose (1 with graphite)."], "members": [{"member": "(CH3)2NNH2", "note": "None up to 923 K in rev-vdW-DF2, r²SCAN+rVV10, optB88-vdW and RPBE. With shared crowding, 748 K. The cycles already deposit from 723 K in rev-vdW-DF2 (solid C), 773 K in r²SCAN+rVV10 (solid C) and 723 K in optB88-vdW (solid C), and only the favouring of that solid keeps this from counting. How much of it would form wasn't calculated. The precursor's carbon has no sink in the model's main runs, so any that stays shuts the face, and limits the growth by assumption. A lack of deposition by the precursor alone, or a window's upper end, is therefore no sign that it's stable. In the other limit, if its carbon can also become graphite with no barrier, which may be too easy, the precursor alone first goes on depositing at 400 °C in rev-vdW-DF2. Only bare C atoms and chains become graphite, so any other fragments can jam the face, and delay that by over 100 K."}, {"member": "(CH3)3CNH2", "note": "None up to 923 K in rev-vdW-DF2, r²SCAN+rVV10, optB88-vdW and RPBE. The precursor's carbon has no sink in the model's main runs, so any that stays shuts the face, and limits the growth by assumption. A lack of deposition by the precursor alone, or a window's upper end, is therefore no sign that it's stable. In the other limit, if its carbon can also become graphite with no barrier, which may be too easy, the precursor alone first goes on depositing at 400 °C in rev-vdW-DF2. Only bare C atoms and chains become graphite, so any other fragments can jam the face, and delay that by over 100 K."}, {"member": "CH3CH(CH3)OH", "note": "None up to 923 K in rev-vdW-DF2, r²SCAN+rVV10, optB88-vdW and RPBE. The cycles already deposit from 923 K in optB88-vdW (solid C), and only the favouring of that solid keeps this from counting. How much of it would form wasn't calculated. The precursor's carbon has no sink in the model's main runs, so any that stays shuts the face, and limits the growth by assumption. A lack of deposition by the precursor alone, or a window's upper end, is therefore no sign that it's stable. In the other limit, if its carbon can also become graphite with no barrier, which may be too easy, the precursor alone first goes on depositing at 400 °C in rev-vdW-DF2. Only bare C atoms and chains become graphite, so any other fragments can jam the face, and delay that by over 100 K."}, {"member": "CH3CH2I and then H2", "note": "None up to 923 K in rev-vdW-DF2 and RPBE. The cycles already deposit from 648 K in rev-vdW-DF2 (solid C) and 648 K in optB88-vdW (solid C), and only the favouring of that solid keeps this from counting. How much of it would form wasn't calculated. The precursor's carbon has no sink in the model's main runs, so any that stays shuts the face, and limits the growth by assumption. A lack of deposition by the precursor alone, or a window's upper end, is therefore no sign that it's stable. In the other limit, if its carbon can also become graphite with no barrier, which may be too easy, the precursor alone first goes on depositing at 400 °C in rev-vdW-DF2. Only bare C atoms and chains become graphite, so any other fragments can jam the face, and delay that by over 100 K.", "r²SCAN+rVV10": 498.0, "optB88-vdW": 898.0}, {"member": "CH3CH2OH", "note": "None up to 923 K in rev-vdW-DF2, r²SCAN+rVV10, optB88-vdW and RPBE. The precursor's carbon has no sink in the model's main runs, so any that stays shuts the face, and limits the growth by assumption. A lack of deposition by the precursor alone, or a window's upper end, is therefore no sign that it's stable. In the other limit, if its carbon can also become graphite with no barrier, which may be too easy, the precursor alone first goes on depositing at 400 °C in rev-vdW-DF2. Only bare C atoms and chains become graphite, so any other fragments can jam the face, and delay that by over 100 K."}, {"member": "CH3OH", "note": "None up to 923 K in rev-vdW-DF2, r²SCAN+rVV10, optB88-vdW and RPBE. The cycles already deposit from 898 K in optB88-vdW (solid C), and only the favouring of that solid keeps this from counting. How much of it would form wasn't calculated. The precursor's carbon has no sink in the model's main runs, so any that stays shuts the face, and limits the growth by assumption. A lack of deposition by the precursor alone, or a window's upper end, is therefore no sign that it's stable. In the other limit, if its carbon can also become graphite with no barrier, which may be too easy, the precursor alone first goes on depositing at 400 °C in rev-vdW-DF2. Only bare C atoms and chains become graphite, so any other fragments can jam the face, and delay that by over 100 K."}, {"member": "H2", "note": "None up to 923 K in rev-vdW-DF2 and RPBE. The cycles already deposit from 598 K in rev-vdW-DF2 (solid C) and 573 K in optB88-vdW (solid C), and only the favouring of that solid keeps this from counting. How much of it would form wasn't calculated. The precursor's carbon has no sink in the model's main runs, so any that stays shuts the face, and limits the growth by assumption. A lack of deposition by the precursor alone, or a window's upper end, is therefore no sign that it's stable. In the other limit, if its carbon can also become graphite with no barrier, which may be too easy, the precursor alone first goes on depositing at 400 °C in rev-vdW-DF2. Only bare C atoms and chains become graphite, so any other fragments can jam the face, and delay that by over 100 K.", "r²SCAN+rVV10": 498.0, "optB88-vdW": 898.0}, {"member": "H2O", "note": "None up to 923 K in RPBE. With shared crowding, 673 K. At 400 °C rev-vdW-DF2 favours solid C after Ir(C2H4)2Cp, by 0.79 eV an atom. The model keeps such atoms on top, for another dose to remove, so a real film may be less pure, or that solid. The precursor's carbon has no sink in the model's main runs, so any that stays shuts the face, and limits the growth by assumption. A lack of deposition by the precursor alone, or a window's upper end, is therefore no sign that it's stable. In the other limit, if its carbon can also become graphite with no barrier, which may be too easy, the precursor alone first goes on depositing at 400 °C in rev-vdW-DF2. Only bare C atoms and chains become graphite, so any other fragments can jam the face, and delay that by over 100 K.", "rev-vdW-DF2": 648.0, "r²SCAN+rVV10": 673.0, "optB88-vdW": 648.0}, {"member": "H2O2", "note": "None up to 923 K in RPBE. With shared crowding, none. The cycles already deposit from 498 K in optB88-vdW (solid IrO2), and only the favouring of that solid keeps this from counting. How much of it would form wasn't calculated. At 300 °C rev-vdW-DF2 favours solid C after Ir(C2H4)2Cp, by 0.82 eV an atom; and IrO2 after H2O2, by 0.43 eV an atom. The model keeps such atoms on top, for another dose to remove, so a real film may be less pure, or that solid. The precursor's carbon has no sink in the model's main runs, so any that stays shuts the face, and limits the growth by assumption. A lack of deposition by the precursor alone, or a window's upper end, is therefore no sign that it's stable. In the other limit, if its carbon can also become graphite with no barrier, which may be too easy, the precursor alone first goes on depositing at 400 °C in rev-vdW-DF2. Only bare C atoms and chains become graphite, so any other fragments can jam the face, and delay that by over 100 K. IrO2 or IrO3 leaves as fast as its vapour pressure in the model allows at 325 to 600 and 650 °C in rev-vdW-DF2; 500 to 650 °C in r²SCAN+rVV10; 325 to 650 °C in optB88-vdW. That rate is an upper bound, and the pressure can be several powers of ten off, so any etching, onset or end of growth there is unsure. Up to 400 °C the film is etched as IrO3 in only some functionals (400 °C in rev-vdW-DF2; 100 to 400 °C in RPBE), so that may be their error. At 100 °C that gas's vapour pressure is about 1e-16 Pa in rev-vdW-DF2, 1e-25 Pa in r²SCAN+rVV10, 1e-17 Pa in optB88-vdW and 1e3 Pa in RPBE.", "rev-vdW-DF2": 498.0, "r²SCAN+rVV10": 598.0, "optB88-vdW": 523.0}, {"member": "HCHO", "note": "None up to 923 K in rev-vdW-DF2, r²SCAN+rVV10, optB88-vdW and RPBE. The precursor's carbon has no sink in the model's main runs, so any that stays shuts the face, and limits the growth by assumption. A lack of deposition by the precursor alone, or a window's upper end, is therefore no sign that it's stable. In the other limit, if its carbon can also become graphite with no barrier, which may be too easy, the precursor alone first goes on depositing at 400 °C in rev-vdW-DF2. Only bare C atoms and chains become graphite, so any other fragments can jam the face, and delay that by over 100 K."}, {"member": "HCOOH", "note": "None up to 923 K in RPBE. With shared crowding, 673 K. The cycles already deposit from 673 K in rev-vdW-DF2 (solid C), 748 K in r²SCAN+rVV10 (solid C) and 673 K in optB88-vdW (solid C), and only the favouring of that solid keeps this from counting. How much of it would form wasn't calculated. The precursor's carbon has no sink in the model's main runs, so any that stays shuts the face, and limits the growth by assumption. A lack of deposition by the precursor alone, or a window's upper end, is therefore no sign that it's stable. In the other limit, if its carbon can also become graphite with no barrier, which may be too easy, the precursor alone first goes on depositing at 400 °C in rev-vdW-DF2. Only bare C atoms and chains become graphite, so any other fragments can jam the face, and delay that by over 100 K.", "rev-vdW-DF2": 698.0, "r²SCAN+rVV10": 798.0, "optB88-vdW": 698.0}, {"member": "HI and then H2", "note": "None up to 923 K in rev-vdW-DF2 and RPBE. With shared crowding, 823 K. The cycles already deposit from 598 K in rev-vdW-DF2 (solid C) and 573 K in optB88-vdW (solid C), and only the favouring of that solid keeps this from counting. How much of it would form wasn't calculated. The precursor's carbon has no sink in the model's main runs, so any that stays shuts the face, and limits the growth by assumption. A lack of deposition by the precursor alone, or a window's upper end, is therefore no sign that it's stable. In the other limit, if its carbon can also become graphite with no barrier, which may be too easy, the precursor alone first goes on depositing at 400 °C in rev-vdW-DF2. Only bare C atoms and chains become graphite, so any other fragments can jam the face, and delay that by over 100 K. At 150 °C in r²SCAN+rVV10 the cycles don't settle, but swing, and their mean is given. Such swings need the model's uniform layer, and may not be real.", "r²SCAN+rVV10": 473.0, "optB88-vdW": 898.0}, {"member": "N2H4", "note": "None up to 923 K in RPBE. With shared crowding, 798 K. The cycles already deposit from 648 K in r²SCAN+rVV10 (solid C) and 623 K in optB88-vdW (solid C), and only the favouring of that solid keeps this from counting. How much of it would form wasn't calculated. At 375 °C rev-vdW-DF2 favours solid C after Ir(C2H4)2Cp, by 0.78 eV an atom. The model keeps such atoms on top, for another dose to remove, so a real film may be less pure, or that solid. The precursor's carbon has no sink in the model's main runs, so any that stays shuts the face, and limits the growth by assumption. A lack of deposition by the precursor alone, or a window's upper end, is therefore no sign that it's stable. In the other limit, if its carbon can also become graphite with no barrier, which may be too easy, the precursor alone first goes on depositing at 400 °C in rev-vdW-DF2. Only bare C atoms and chains become graphite, so any other fragments can jam the face, and delay that by over 100 K. Near or below the simulated amounts of NH*, DFT's layers rebuild the face or react, so their saturation is unsure, and a real face may go on reacting.", "rev-vdW-DF2": 623.0, "r²SCAN+rVV10": 673.0, "optB88-vdW": 648.0}, {"member": "N2O", "note": "None up to 923 K in RPBE. With shared crowding, none. The cycles already deposit from 548 K in rev-vdW-DF2 (solid C) and 523 K in optB88-vdW (solid C), and only the favouring of that solid keeps this from counting. How much of it would form wasn't calculated. At 350 °C rev-vdW-DF2 favours solid C after Ir(C2H4)2Cp, by 0.80 eV an atom; and IrO2 after N2O, by 0.17 eV an atom. The model keeps such atoms on top, for another dose to remove, so a real film may be less pure, or that solid. The precursor's carbon has no sink in the model's main runs, so any that stays shuts the face, and limits the growth by assumption. A lack of deposition by the precursor alone, or a window's upper end, is therefore no sign that it's stable. In the other limit, if its carbon can also become graphite with no barrier, which may be too easy, the precursor alone first goes on depositing at 400 °C in rev-vdW-DF2. Only bare C atoms and chains become graphite, so any other fragments can jam the face, and delay that by over 100 K. IrO3 leaves as fast as its vapour pressure in the model allows at 350 to 400 °C in rev-vdW-DF2; 500 to 625 °C in r²SCAN+rVV10; 350 to 475 °C in optB88-vdW. That rate is an upper bound, and the pressure can be several powers of ten off, so any etching, onset or end of growth there is unsure. Up to 400 °C the film is etched as IrO3 in only some functionals (400 °C in rev-vdW-DF2; 350 to 400 °C in RPBE), so that may be their error. At 350 °C that gas's vapour pressure is about 1e-5 Pa in rev-vdW-DF2, 1e-10 Pa in r²SCAN+rVV10, 1e-6 Pa in optB88-vdW and 1e6 Pa in RPBE.", "rev-vdW-DF2": 598.0, "r²SCAN+rVV10": 623.0, "optB88-vdW": 598.0}, {"member": "NH3", "note": "None up to 923 K in RPBE. With shared crowding, 773 K. The cycles already deposit from 648 K in optB88-vdW (solid C), and only the favouring of that solid keeps this from counting. How much of it would form wasn't calculated. At 400 °C rev-vdW-DF2 favours solid C after Ir(C2H4)2Cp, by 0.79 eV an atom. The model keeps such atoms on top, for another dose to remove, so a real film may be less pure, or that solid. The precursor's carbon has no sink in the model's main runs, so any that stays shuts the face, and limits the growth by assumption. A lack of deposition by the precursor alone, or a window's upper end, is therefore no sign that it's stable. In the other limit, if its carbon can also become graphite with no barrier, which may be too easy, the precursor alone first goes on depositing at 400 °C in rev-vdW-DF2. Only bare C atoms and chains become graphite, so any other fragments can jam the face, and delay that by over 100 K.", "rev-vdW-DF2": 673.0, "r²SCAN+rVV10": 673.0, "optB88-vdW": 673.0}, {"member": "NH3 and then H2", "note": "None up to 923 K in RPBE. With shared crowding, 773 K. The cycles already deposit from 598 K in rev-vdW-DF2 (solid C) and 573 K in optB88-vdW (solid C), and only the favouring of that solid keeps this from counting. How much of it would form wasn't calculated. At 400 °C rev-vdW-DF2 favours solid C after Ir(C2H4)2Cp, by 0.80 eV an atom. The model keeps such atoms on top, for another dose to remove, so a real film may be less pure, or that solid. The precursor's carbon has no sink in the model's main runs, so any that stays shuts the face, and limits the growth by assumption. A lack of deposition by the precursor alone, or a window's upper end, is therefore no sign that it's stable. In the other limit, if its carbon can also become graphite with no barrier, which may be too easy, the precursor alone first goes on depositing at 400 °C in rev-vdW-DF2. Only bare C atoms and chains become graphite, so any other fragments can jam the face, and delay that by over 100 K. At 200 °C in r²SCAN+rVV10 the cycles don't settle, but swing, and their mean is given. Such swings need the model's uniform layer, and may not be real.", "rev-vdW-DF2": 673.0, "r²SCAN+rVV10": 498.0, "optB88-vdW": 673.0}, {"member": "O2", "note": "None up to 923 K in RPBE. With shared crowding, none. The cycles already deposit from 498 K in optB88-vdW (solid IrO2), and only the favouring of that solid keeps this from counting. How much of it would form wasn't calculated. At 300 °C rev-vdW-DF2 favours solid C after Ir(C2H4)2Cp, by 0.82 eV an atom; and IrO2 after O2, by 0.41 eV an atom. The model keeps such atoms on top, for another dose to remove, so a real film may be less pure, or that solid. The precursor's carbon has no sink in the model's main runs, so any that stays shuts the face, and limits the growth by assumption. A lack of deposition by the precursor alone, or a window's upper end, is therefore no sign that it's stable. In the other limit, if its carbon can also become graphite with no barrier, which may be too easy, the precursor alone first goes on depositing at 400 °C in rev-vdW-DF2. Only bare C atoms and chains become graphite, so any other fragments can jam the face, and delay that by over 100 K. IrO2 or IrO3 leaves as fast as its vapour pressure in the model allows at 325 to 650 °C in rev-vdW-DF2; 500 to 650 °C in r²SCAN+rVV10; 325 to 650 °C in optB88-vdW. That rate is an upper bound, and the pressure can be several powers of ten off, so any etching, onset or end of growth there is unsure. Up to 400 °C the film is etched as IrO3 in only some functionals (400 °C in rev-vdW-DF2; 50 to 400 °C in RPBE), so that may be their error. At 50 °C that gas's vapour pressure is about 1e-21 Pa in rev-vdW-DF2, 1e-30 Pa in r²SCAN+rVV10, 1e-22 Pa in optB88-vdW and 1e2 Pa in RPBE.", "rev-vdW-DF2": 498.0, "r²SCAN+rVV10": 598.0, "optB88-vdW": 523.0}, {"member": "O2 and then CH3OH", "note": "None up to 923 K in RPBE. With shared crowding, none. At 300 °C rev-vdW-DF2 favours solid C after Ir(C2H4)2Cp, by 0.87 eV an atom; and IrO2 after O2, by 0.40 eV an atom; and C after CH3OH, by 0.64 eV an atom. The model keeps such atoms on top, for another dose to remove, so a real film may be less pure, or that solid. The precursor's carbon has no sink in the model's main runs, so any that stays shuts the face, and limits the growth by assumption. A lack of deposition by the precursor alone, or a window's upper end, is therefore no sign that it's stable. In the other limit, if its carbon can also become graphite with no barrier, which may be too easy, the precursor alone first goes on depositing at 400 °C in rev-vdW-DF2. Only bare C atoms and chains become graphite, so any other fragments can jam the face, and delay that by over 100 K. IrO2 or IrO3 leaves as fast as its vapour pressure in the model allows at 325 to 650 °C in rev-vdW-DF2; 500 to 650 °C in r²SCAN+rVV10; 350 to 650 °C in optB88-vdW. That rate is an upper bound, and the pressure can be several powers of ten off, so any etching, onset or end of growth there is unsure. At 300 °C in optB88-vdW the cycles don't settle, but swing, and their mean is given. Such swings need the model's uniform layer, and may not be real. Up to 400 °C the film is etched as IrO3 in only some functionals (350 to 400 °C in rev-vdW-DF2; 375 to 400 °C in optB88-vdW; 50 to 400 °C in RPBE), so that may be their error. At 50 °C that gas's vapour pressure is about 1e-21 Pa in rev-vdW-DF2, 1e-30 Pa in r²SCAN+rVV10, 1e-22 Pa in optB88-vdW and 1e2 Pa in RPBE.", "rev-vdW-DF2": 473.0, "r²SCAN+rVV10": 573.0, "optB88-vdW": 448.0}, {"member": "O2 and then H2", "note": "None up to 923 K in RPBE. At 275 °C rev-vdW-DF2 favours solid C after Ir(C2H4)2Cp, by 0.79 eV an atom; and IrO2 after O2, by 0.43 eV an atom; and C after H2, by 0.12 eV an atom. The model keeps such atoms on top, for another dose to remove, so a real film may be less pure, or that solid. The precursor's carbon has no sink in the model's main runs, so any that stays shuts the face, and limits the growth by assumption. A lack of deposition by the precursor alone, or a window's upper end, is therefore no sign that it's stable. In the other limit, if its carbon can also become graphite with no barrier, which may be too easy, the precursor alone first goes on depositing at 400 °C in rev-vdW-DF2. Only bare C atoms and chains become graphite, so any other fragments can jam the face, and delay that by over 100 K. IrO2 or IrO3 leaves as fast as its vapour pressure in the model allows at 325 to 650 °C in rev-vdW-DF2; 500 to 650 °C in r²SCAN+rVV10; 325 to 650 °C in optB88-vdW. That rate is an upper bound, and the pressure can be several powers of ten off, so any etching, onset or end of growth there is unsure. Up to 400 °C the film is etched as IrO3 in only some functionals (400 °C in rev-vdW-DF2; 50 to 400 °C in RPBE), so that may be their error. At 50 °C that gas's vapour pressure is about 1e-21 Pa in rev-vdW-DF2, 1e-30 Pa in r²SCAN+rVV10, 1e-22 Pa in optB88-vdW and 1e2 Pa in RPBE.", "rev-vdW-DF2": 473.0, "r²SCAN+rVV10": 423.0, "optB88-vdW": 448.0}, {"member": "O2 and then NH3", "note": "None up to 923 K in RPBE. With shared crowding, none. At 325 °C rev-vdW-DF2 favours solid C after Ir(C2H4)2Cp, by 0.78 eV an atom; and IrO2 after O2, by 0.40 eV an atom. The model keeps such atoms on top, for another dose to remove, so a real film may be less pure, or that solid. The precursor's carbon has no sink in the model's main runs, so any that stays shuts the face, and limits the growth by assumption. A lack of deposition by the precursor alone, or a window's upper end, is therefore no sign that it's stable. In the other limit, if its carbon can also become graphite with no barrier, which may be too easy, the precursor alone first goes on depositing at 400 °C in rev-vdW-DF2. Only bare C atoms and chains become graphite, so any other fragments can jam the face, and delay that by over 100 K. IrO2 or IrO3 leaves as fast as its vapour pressure in the model allows at 325 to 650 °C in rev-vdW-DF2; 500 to 650 °C in r²SCAN+rVV10; 325 to 650 °C in optB88-vdW. That rate is an upper bound, and the pressure can be several powers of ten off, so any etching, onset or end of growth there is unsure. Up to 400 °C the film is etched as IrO3 in only some functionals (400 °C in rev-vdW-DF2; 50 to 400 °C in RPBE), so that may be their error. At 50 °C that gas's vapour pressure is about 1e-21 Pa in rev-vdW-DF2, 1e-30 Pa in r²SCAN+rVV10, 1e-22 Pa in optB88-vdW and 1e2 Pa in RPBE.", "rev-vdW-DF2": 548.0, "r²SCAN+rVV10": 573.0, "optB88-vdW": 498.0}, {"member": "O3", "note": "None up to 923 K in RPBE. With shared crowding, none. The cycles already deposit from 498 K in optB88-vdW (solid IrO2), and only the favouring of that solid keeps this from counting. How much of it would form wasn't calculated. At 325 °C rev-vdW-DF2 favours solid C after Ir(C2H4)2Cp, by 0.80 eV an atom; and IrO2 after O3, by 0.97 eV an atom. The model keeps such atoms on top, for another dose to remove, so a real film may be less pure, or that solid. The precursor's carbon has no sink in the model's main runs, so any that stays shuts the face, and limits the growth by assumption. A lack of deposition by the precursor alone, or a window's upper end, is therefore no sign that it's stable. In the other limit, if its carbon can also become graphite with no barrier, which may be too easy, the precursor alone first goes on depositing at 400 °C in rev-vdW-DF2. Only bare C atoms and chains become graphite, so any other fragments can jam the face, and delay that by over 100 K. IrO2 or IrO3 leaves as fast as its vapour pressure in the model allows at 325 to 350 and 425 to 650 °C in rev-vdW-DF2; 500 to 650 °C in r²SCAN+rVV10; 325 to 650 °C in optB88-vdW. That rate is an upper bound, and the pressure can be several powers of ten off, so any etching, onset or end of growth there is unsure. Up to 400 °C the film is etched as IrO3 in only some functionals (50 to 400 °C in RPBE), so that may be their error. At 50 °C that gas's vapour pressure is about 1e-21 Pa in rev-vdW-DF2, 1e-30 Pa in r²SCAN+rVV10, 1e-22 Pa in optB88-vdW and 1e2 Pa in RPBE. Near or below the simulated amounts of O*, DFT's layers rebuild the face or react, so their saturation is unsure, and a real face may go on reacting.", "rev-vdW-DF2": 498.0, "r²SCAN+rVV10": 598.0, "optB88-vdW": 523.0}, {"member": "O3 and then H2", "note": "None up to 923 K in RPBE. With shared crowding, 498 K. At 300 °C rev-vdW-DF2 favours solid C after Ir(C2H4)2Cp, by 0.79 eV an atom; and IrO2 after O3, by 0.99 eV an atom. The model keeps such atoms on top, for another dose to remove, so a real film may be less pure, or that solid. The precursor's carbon has no sink in the model's main runs, so any that stays shuts the face, and limits the growth by assumption. A lack of deposition by the precursor alone, or a window's upper end, is therefore no sign that it's stable. In the other limit, if its carbon can also become graphite with no barrier, which may be too easy, the precursor alone first goes on depositing at 400 °C in rev-vdW-DF2. Only bare C atoms and chains become graphite, so any other fragments can jam the face, and delay that by over 100 K. IrO2 or IrO3 leaves as fast as its vapour pressure in the model allows at 325 to 350 and 425 to 650 °C in rev-vdW-DF2; 500 to 650 °C in r²SCAN+rVV10; 325 to 650 °C in optB88-vdW. That rate is an upper bound, and the pressure can be several powers of ten off, so any etching, onset or end of growth there is unsure. Up to 400 °C the film is etched as IrO3 in only some functionals (50 to 400 °C in RPBE), so that may be their error. At 50 °C that gas's vapour pressure is about 1e-21 Pa in rev-vdW-DF2, 1e-30 Pa in r²SCAN+rVV10, 1e-22 Pa in optB88-vdW and 1e2 Pa in RPBE.", "rev-vdW-DF2": 473.0, "r²SCAN+rVV10": 423.0, "optB88-vdW": 448.0}, {"member": "chd", "note": "None up to 923 K in rev-vdW-DF2 and RPBE. With shared crowding, 498 K. The precursor's carbon has no sink in the model's main runs, so any that stays shuts the face, and limits the growth by assumption. A lack of deposition by the precursor alone, or a window's upper end, is therefore no sign that it's stable. In the other limit, if its carbon can also become graphite with no barrier, which may be too easy, the precursor alone first goes on depositing at 400 °C in rev-vdW-DF2. Only bare C atoms and chains become graphite, so any other fragments can jam the face, and delay that by over 100 K. At 250 °C in r²SCAN+rVV10 the cycles don't settle, but swing, and their mean is given. Such swings need the model's uniform layer, and may not be real.", "r²SCAN+rVV10": 548.0, "optB88-vdW": 448.0}], "agreement": {"margin": 25.0, "all methods": {"on_each_member's_sign": {"agree": 17, "disagree": 0}, "on_each_pair's_order": {"agree": 55, "disagree": 41, "too_close_to_tell": 40}}, "optB88-vdW against r²SCAN+rVV10": {"on_each_member's_sign": {"agree": 17, "disagree": 0}, "on_each_pair's_order": {"agree": 62, "disagree": 40, "too_close_to_tell": 34}, "mean_difference": 44.1, "mean_absolute_difference_as_percent_of_the_mean_size": 22.1, "mean_absolute_difference_in_changes_between_members_as_percent_of_their_mean_size": 167.7}, "rev-vdW-DF2 against r²SCAN+rVV10": {"on_each_member's_sign": {"agree": 13, "disagree": 0}, "on_each_pair's_order": {"agree": 41, "disagree": 7, "too_close_to_tell": 30}, "mean_difference": -26.9, "mean_absolute_difference_as_percent_of_the_mean_size": 11.7, "mean_absolute_difference_in_changes_between_members_as_percent_of_their_mean_size": 75.5}}}, {"quantity": "the width of the film's window of self-limited growth up to 400 °C, in K (25 for each temperature in it)", "methods_and_checks": ["Our own mean-field simulations of thermal ALD on one face of the film, every 25 °C from 50 to 650 °C, with rate constants from plane-wave DFT: rev-vdW-DF2's structures and vibrations, and each functional's single points. Doses are 10 Pa of the precursor for 2 s and 100 Pa of each co-reactant for 10 s. optB88-vdW is close kin to rev-vdW-DF2, and RPBE has no dispersion, which can give a molecule a false barrier to landing. The model has only the film's own surface and buries free carbon only where a quantity says so, so it can miss the decomposition that ends a real window. It assumes that by-products never return, so that an uphill cycle can run, that a dose of Si or B limits itself, and that just one layer of a compound film can react in a cycle, and mixes freely. It also assumes that H and a co-reactant's own species don't crowd the precursor's, though in DFT's layers they do. Many windows rest on that, so a note gives rev-vdW-DF2's value with shared crowding where it differs. Each cycle has its own list of steps, whose choice can change a carbon-bearing precursor's growth hundreds of times, and decide whether there is any. A full layer can jam, since a step's products need their whole size in it, which can give a false lack of growth. Growth can be very sensitive to those sizes: making one residue 7% smaller cut one cycle's a hundredfold, and giving fragments that differ only in H their own sizes, in place of one, moved some onsets by over 200 K, in several functionals alike. Growth counts as the film's where it's near its composition, the precursor doesn't go on depositing with its residues, and no one foreign solid stays favoured, with over one atom a nm² of its foreign elements on the face, through all the doses (in unlimited growth, the precursor's) of the last cycle, or of most of the last ones where they swing. One usually is after some dose, so a real film may be impure. Growth doesn't count as self-limited where a longer dose of the precursor, or of a co-reactant with Al or Zn, was found to raise the deposit steeply, to several layers. All four functionals put every checked deposition from a halide, a carbonyl or RuO4 too far uphill, by about half of its enthalpy's mean size, so a lack of growth, or etching, may be false even where they agree. This model missed our pass mark against published processes (70% of each outcome right, and temperatures within 50 K, better than guessing their median and 75% in order). So did an earlier version, whose cases guided its changes. It ran at its own doses, on flat faces, and is fitted to no case, but wasn't built blind to any. Growth counted, self-limited or not, at any temperature that the paper tried, unless one foreign solid stayed favoured. The figures are rev-vdW-DF2's. Its new cases are too few for a pass. Of 6 processes that grew the metal, it grew it in 3, but all of those are just old cases with one more dose. In 6 that grew an oxide or a nitride, it grew no metal, but nothing else either. For 7 precursors, its temperatures of decomposition were a mean 219 K from the published ones (42% of the absolute temperature; +162 K with its sign), or 120 K (23%; +40 K) if their carbon can become graphite, against 85 K for guessing their median. Many of the published ones are only upper bounds, and one is disputed. On the old cases, which are no test of the changes, it grew the metal in 19 of the 24 that did (RPBE in 4, and rev-vdW-DF2 in 2 if every adsorbate crowds every other), and wrongly in 3 of the 11 that didn't. It was off by 78 K (16%; +58 K) in 18 lowest reported temperatures of growth, against 47 K for guessing, and by 267 K (50%; +255 K) in 8 of decomposition, or 126 K (24%; +37 K) with graphite, against 86 K. Temperatures outside 50 to 650 °C count as those ends, and without graphite 9 of the 15 precursors didn't decompose below 650 °C. Most of the processes that grew the metal burn the ligands of Ru, Rh or Ir, and none confirms the model's growth from a chloride, or of a silicide or an aluminide. The model also missed our pass mark on published processes for Co, Cu, Ni, Pt, W and four nitrides, with no silicide or aluminide among them. They were listed beforehand, but the model was then changed after runs on closely related cycles, and a few weren't calculated. In rev-vdW-DF2 it grew the metal in 13 of 15 that did (7 if every adsorbate crowds every other, and 4 in RPBE), though two of those were only a Cu precursor's own decomposition. The count stayed at 13 until more of nitrogen's steps were added, which made it 14, but that came after these results had been seen, so the gain is no test. It grew the metal in just 2 of 12 more that had been set aside as poorer tests. It grew a conducting nitride in 2 of 10 that did, and only from 450 °C. Of 28 that gave an oxide, another nitride or nothing, it wrongly grew the conductor in 11 (4 with that crowding), and nothing in 14. With O₂ or O₃ as the only co-reactant, all 12 processes of Co, Cu, Ni and W really gave oxides, but it gave the metal in 7. It was off by a mean 122 K (23% of the absolute temperature; +89 K with its sign) in 11 lowest reported temperatures of growth, most of all on the nitrides, against 79 K for guessing their median. In 11 temperatures of decomposition, many only bounds and none on Cu or Ni, it was off by 264 K (51%; +264 K), or 135 K (26%; +84 K) with graphite, against 66 K. Those figures count as 650 °C the 2 that didn't grow below that, and the 7 that didn't decompose (1 with graphite)."], "members": [{"member": "(CH3)2NNH2", "note": "The precursor's carbon has no sink in the model's main runs, so any that stays shuts the face, and limits the growth by assumption. A lack of deposition by the precursor alone, or a window's upper end, is therefore no sign that it's stable. In the other limit, if its carbon can also become graphite with no barrier, which may be too easy, the precursor alone first goes on depositing at 400 °C in rev-vdW-DF2. Only bare C atoms and chains become graphite, so any other fragments can jam the face, and delay that by over 100 K.", "rev-vdW-DF2": 0.0, "r²SCAN+rVV10": 0.0, "optB88-vdW": 0.0, "RPBE": 0.0}, {"member": "(CH3)3CNH2", "note": "The precursor's carbon has no sink in the model's main runs, so any that stays shuts the face, and limits the growth by assumption. A lack of deposition by the precursor alone, or a window's upper end, is therefore no sign that it's stable. In the other limit, if its carbon can also become graphite with no barrier, which may be too easy, the precursor alone first goes on depositing at 400 °C in rev-vdW-DF2. Only bare C atoms and chains become graphite, so any other fragments can jam the face, and delay that by over 100 K.", "rev-vdW-DF2": 0.0, "r²SCAN+rVV10": 0.0, "optB88-vdW": 0.0, "RPBE": 0.0}, {"member": "CH3CH(CH3)OH", "note": "The precursor's carbon has no sink in the model's main runs, so any that stays shuts the face, and limits the growth by assumption. A lack of deposition by the precursor alone, or a window's upper end, is therefore no sign that it's stable. In the other limit, if its carbon can also become graphite with no barrier, which may be too easy, the precursor alone first goes on depositing at 400 °C in rev-vdW-DF2. Only bare C atoms and chains become graphite, so any other fragments can jam the face, and delay that by over 100 K.", "rev-vdW-DF2": 0.0, "r²SCAN+rVV10": 0.0, "optB88-vdW": 0.0, "RPBE": 0.0}, {"member": "CH3CH2I and then H2", "note": "The precursor's carbon has no sink in the model's main runs, so any that stays shuts the face, and limits the growth by assumption. A lack of deposition by the precursor alone, or a window's upper end, is therefore no sign that it's stable. In the other limit, if its carbon can also become graphite with no barrier, which may be too easy, the precursor alone first goes on depositing at 400 °C in rev-vdW-DF2. Only bare C atoms and chains become graphite, so any other fragments can jam the face, and delay that by over 100 K.", "rev-vdW-DF2": 0.0, "r²SCAN+rVV10": 200.0, "optB88-vdW": 0.0, "RPBE": 0.0}, {"member": "CH3CH2OH", "note": "The precursor's carbon has no sink in the model's main runs, so any that stays shuts the face, and limits the growth by assumption. A lack of deposition by the precursor alone, or a window's upper end, is therefore no sign that it's stable. In the other limit, if its carbon can also become graphite with no barrier, which may be too easy, the precursor alone first goes on depositing at 400 °C in rev-vdW-DF2. Only bare C atoms and chains become graphite, so any other fragments can jam the face, and delay that by over 100 K.", "rev-vdW-DF2": 0.0, "r²SCAN+rVV10": 0.0, "optB88-vdW": 0.0, "RPBE": 0.0}, {"member": "CH3OH", "note": "The precursor's carbon has no sink in the model's main runs, so any that stays shuts the face, and limits the growth by assumption. A lack of deposition by the precursor alone, or a window's upper end, is therefore no sign that it's stable. In the other limit, if its carbon can also become graphite with no barrier, which may be too easy, the precursor alone first goes on depositing at 400 °C in rev-vdW-DF2. Only bare C atoms and chains become graphite, so any other fragments can jam the face, and delay that by over 100 K.", "rev-vdW-DF2": 0.0, "r²SCAN+rVV10": 0.0, "optB88-vdW": 0.0, "RPBE": 0.0}, {"member": "H2", "note": "The precursor's carbon has no sink in the model's main runs, so any that stays shuts the face, and limits the growth by assumption. A lack of deposition by the precursor alone, or a window's upper end, is therefore no sign that it's stable. In the other limit, if its carbon can also become graphite with no barrier, which may be too easy, the precursor alone first goes on depositing at 400 °C in rev-vdW-DF2. Only bare C atoms and chains become graphite, so any other fragments can jam the face, and delay that by over 100 K.", "rev-vdW-DF2": 0.0, "r²SCAN+rVV10": 200.0, "optB88-vdW": 0.0, "RPBE": 0.0}, {"member": "H2O", "note": "With shared crowding, 25 K. The precursor's own deposition leaves 25 K of rev-vdW-DF2's window if its carbon can also become graphite with no barrier. At 400 °C rev-vdW-DF2 favours solid C after Ir(C2H4)2Cp, by 0.79 eV an atom. The model keeps such atoms on top, for another dose to remove, so a real film may be less pure, or that solid. The precursor's carbon has no sink in the model's main runs, so any that stays shuts the face, and limits the growth by assumption. A lack of deposition by the precursor alone, or a window's upper end, is therefore no sign that it's stable. In the other limit, if its carbon can also become graphite with no barrier, which may be too easy, the precursor alone first goes on depositing at 400 °C in rev-vdW-DF2. Only bare C atoms and chains become graphite, so any other fragments can jam the face, and delay that by over 100 K.", "rev-vdW-DF2": 50.0, "r²SCAN+rVV10": 25.0, "optB88-vdW": 50.0, "RPBE": 0.0}, {"member": "H2O2", "note": "With shared crowding, 0 K. At 300 °C rev-vdW-DF2 favours solid C after Ir(C2H4)2Cp, by 0.82 eV an atom; and IrO2 after H2O2, by 0.43 eV an atom. The model keeps such atoms on top, for another dose to remove, so a real film may be less pure, or that solid. The precursor's carbon has no sink in the model's main runs, so any that stays shuts the face, and limits the growth by assumption. A lack of deposition by the precursor alone, or a window's upper end, is therefore no sign that it's stable. In the other limit, if its carbon can also become graphite with no barrier, which may be too easy, the precursor alone first goes on depositing at 400 °C in rev-vdW-DF2. Only bare C atoms and chains become graphite, so any other fragments can jam the face, and delay that by over 100 K. IrO2 or IrO3 leaves as fast as its vapour pressure in the model allows at 325 to 600 and 650 °C in rev-vdW-DF2; 500 to 650 °C in r²SCAN+rVV10; 325 to 650 °C in optB88-vdW. That rate is an upper bound, and the pressure can be several powers of ten off, so any etching, onset or end of growth there is unsure. Up to 400 °C the film is etched as IrO3 in only some functionals (400 °C in rev-vdW-DF2; 100 to 400 °C in RPBE), so that may be their error. At 100 °C that gas's vapour pressure is about 1e-16 Pa in rev-vdW-DF2, 1e-25 Pa in r²SCAN+rVV10, 1e-17 Pa in optB88-vdW and 1e3 Pa in RPBE.", "rev-vdW-DF2": 175.0, "r²SCAN+rVV10": 100.0, "optB88-vdW": 175.0, "RPBE": 0.0}, {"member": "HCHO", "note": "The precursor's carbon has no sink in the model's main runs, so any that stays shuts the face, and limits the growth by assumption. A lack of deposition by the precursor alone, or a window's upper end, is therefore no sign that it's stable. In the other limit, if its carbon can also become graphite with no barrier, which may be too easy, the precursor alone first goes on depositing at 400 °C in rev-vdW-DF2. Only bare C atoms and chains become graphite, so any other fragments can jam the face, and delay that by over 100 K.", "rev-vdW-DF2": 0.0, "r²SCAN+rVV10": 0.0, "optB88-vdW": 0.0, "RPBE": 0.0}, {"member": "HCOOH", "note": "With shared crowding, 25 K. The precursor's carbon has no sink in the model's main runs, so any that stays shuts the face, and limits the growth by assumption. A lack of deposition by the precursor alone, or a window's upper end, is therefore no sign that it's stable. In the other limit, if its carbon can also become graphite with no barrier, which may be too easy, the precursor alone first goes on depositing at 400 °C in rev-vdW-DF2. Only bare C atoms and chains become graphite, so any other fragments can jam the face, and delay that by over 100 K.", "rev-vdW-DF2": 0.0, "r²SCAN+rVV10": 0.0, "optB88-vdW": 0.0, "RPBE": 0.0}, {"member": "HI and then H2", "note": "The precursor's carbon has no sink in the model's main runs, so any that stays shuts the face, and limits the growth by assumption. A lack of deposition by the precursor alone, or a window's upper end, is therefore no sign that it's stable. In the other limit, if its carbon can also become graphite with no barrier, which may be too easy, the precursor alone first goes on depositing at 400 °C in rev-vdW-DF2. Only bare C atoms and chains become graphite, so any other fragments can jam the face, and delay that by over 100 K. At 150 °C in r²SCAN+rVV10 the cycles don't settle, but swing, and their mean is given. Such swings need the model's uniform layer, and may not be real.", "rev-vdW-DF2": 0.0, "r²SCAN+rVV10": 225.0, "optB88-vdW": 0.0, "RPBE": 0.0}, {"member": "N2H4", "note": "With shared crowding, 0 K. The precursor's own deposition leaves 50 K of rev-vdW-DF2's window if its carbon can also become graphite with no barrier. At 375 °C rev-vdW-DF2 favours solid C after Ir(C2H4)2Cp, by 0.78 eV an atom. The model keeps such atoms on top, for another dose to remove, so a real film may be less pure, or that solid. The precursor's carbon has no sink in the model's main runs, so any that stays shuts the face, and limits the growth by assumption. A lack of deposition by the precursor alone, or a window's upper end, is therefore no sign that it's stable. In the other limit, if its carbon can also become graphite with no barrier, which may be too easy, the precursor alone first goes on depositing at 400 °C in rev-vdW-DF2. Only bare C atoms and chains become graphite, so any other fragments can jam the face, and delay that by over 100 K. Near or below the simulated amounts of NH*, DFT's layers rebuild the face or react, so their saturation is unsure, and a real face may go on reacting.", "rev-vdW-DF2": 75.0, "r²SCAN+rVV10": 25.0, "optB88-vdW": 50.0, "RPBE": 0.0}, {"member": "N2O", "note": "With shared crowding, 0 K. At 350 °C rev-vdW-DF2 favours solid C after Ir(C2H4)2Cp, by 0.80 eV an atom; and IrO2 after N2O, by 0.17 eV an atom. The model keeps such atoms on top, for another dose to remove, so a real film may be less pure, or that solid. The precursor's carbon has no sink in the model's main runs, so any that stays shuts the face, and limits the growth by assumption. A lack of deposition by the precursor alone, or a window's upper end, is therefore no sign that it's stable. In the other limit, if its carbon can also become graphite with no barrier, which may be too easy, the precursor alone first goes on depositing at 400 °C in rev-vdW-DF2. Only bare C atoms and chains become graphite, so any other fragments can jam the face, and delay that by over 100 K. IrO3 leaves as fast as its vapour pressure in the model allows at 350 to 400 °C in rev-vdW-DF2; 500 to 625 °C in r²SCAN+rVV10; 350 to 475 °C in optB88-vdW. That rate is an upper bound, and the pressure can be several powers of ten off, so any etching, onset or end of growth there is unsure. Up to 400 °C the film is etched as IrO3 in only some functionals (400 °C in rev-vdW-DF2; 350 to 400 °C in RPBE), so that may be their error. At 350 °C that gas's vapour pressure is about 1e-5 Pa in rev-vdW-DF2, 1e-10 Pa in r²SCAN+rVV10, 1e-6 Pa in optB88-vdW and 1e6 Pa in RPBE.", "rev-vdW-DF2": 75.0, "r²SCAN+rVV10": 75.0, "optB88-vdW": 100.0, "RPBE": 0.0}, {"member": "NH3", "note": "With shared crowding, 0 K. The precursor's own deposition leaves 0 K of rev-vdW-DF2's window if its carbon can also become graphite with no barrier. At 400 °C rev-vdW-DF2 favours solid C after Ir(C2H4)2Cp, by 0.79 eV an atom. The model keeps such atoms on top, for another dose to remove, so a real film may be less pure, or that solid. The precursor's carbon has no sink in the model's main runs, so any that stays shuts the face, and limits the growth by assumption. A lack of deposition by the precursor alone, or a window's upper end, is therefore no sign that it's stable. In the other limit, if its carbon can also become graphite with no barrier, which may be too easy, the precursor alone first goes on depositing at 400 °C in rev-vdW-DF2. Only bare C atoms and chains become graphite, so any other fragments can jam the face, and delay that by over 100 K.", "rev-vdW-DF2": 25.0, "r²SCAN+rVV10": 25.0, "optB88-vdW": 25.0, "RPBE": 0.0}, {"member": "NH3 and then H2", "note": "With shared crowding, 0 K. The precursor's own deposition leaves 0 K of rev-vdW-DF2's window if its carbon can also become graphite with no barrier. At 400 °C rev-vdW-DF2 favours solid C after Ir(C2H4)2Cp, by 0.80 eV an atom. The model keeps such atoms on top, for another dose to remove, so a real film may be less pure, or that solid. The precursor's carbon has no sink in the model's main runs, so any that stays shuts the face, and limits the growth by assumption. A lack of deposition by the precursor alone, or a window's upper end, is therefore no sign that it's stable. In the other limit, if its carbon can also become graphite with no barrier, which may be too easy, the precursor alone first goes on depositing at 400 °C in rev-vdW-DF2. Only bare C atoms and chains become graphite, so any other fragments can jam the face, and delay that by over 100 K. At 200 °C in r²SCAN+rVV10 the cycles don't settle, but swing, and their mean is given. Such swings need the model's uniform layer, and may not be real.", "rev-vdW-DF2": 25.0, "r²SCAN+rVV10": 200.0, "optB88-vdW": 25.0, "RPBE": 0.0}, {"member": "O2", "note": "With shared crowding, 0 K. At 300 °C rev-vdW-DF2 favours solid C after Ir(C2H4)2Cp, by 0.82 eV an atom; and IrO2 after O2, by 0.41 eV an atom. The model keeps such atoms on top, for another dose to remove, so a real film may be less pure, or that solid. The precursor's carbon has no sink in the model's main runs, so any that stays shuts the face, and limits the growth by assumption. A lack of deposition by the precursor alone, or a window's upper end, is therefore no sign that it's stable. In the other limit, if its carbon can also become graphite with no barrier, which may be too easy, the precursor alone first goes on depositing at 400 °C in rev-vdW-DF2. Only bare C atoms and chains become graphite, so any other fragments can jam the face, and delay that by over 100 K. IrO2 or IrO3 leaves as fast as its vapour pressure in the model allows at 325 to 650 °C in rev-vdW-DF2; 500 to 650 °C in r²SCAN+rVV10; 325 to 650 °C in optB88-vdW. That rate is an upper bound, and the pressure can be several powers of ten off, so any etching, onset or end of growth there is unsure. Up to 400 °C the film is etched as IrO3 in only some functionals (400 °C in rev-vdW-DF2; 50 to 400 °C in RPBE), so that may be their error. At 50 °C that gas's vapour pressure is about 1e-21 Pa in rev-vdW-DF2, 1e-30 Pa in r²SCAN+rVV10, 1e-22 Pa in optB88-vdW and 1e2 Pa in RPBE.", "rev-vdW-DF2": 175.0, "r²SCAN+rVV10": 100.0, "optB88-vdW": 175.0, "RPBE": 0.0}, {"member": "O2 and then CH3OH", "note": "With shared crowding, 0 K. At 300 °C rev-vdW-DF2 favours solid C after Ir(C2H4)2Cp, by 0.87 eV an atom; and IrO2 after O2, by 0.40 eV an atom; and C after CH3OH, by 0.64 eV an atom. The model keeps such atoms on top, for another dose to remove, so a real film may be less pure, or that solid. The precursor's carbon has no sink in the model's main runs, so any that stays shuts the face, and limits the growth by assumption. A lack of deposition by the precursor alone, or a window's upper end, is therefore no sign that it's stable. In the other limit, if its carbon can also become graphite with no barrier, which may be too easy, the precursor alone first goes on depositing at 400 °C in rev-vdW-DF2. Only bare C atoms and chains become graphite, so any other fragments can jam the face, and delay that by over 100 K. IrO2 or IrO3 leaves as fast as its vapour pressure in the model allows at 325 to 650 °C in rev-vdW-DF2; 500 to 650 °C in r²SCAN+rVV10; 350 to 650 °C in optB88-vdW. That rate is an upper bound, and the pressure can be several powers of ten off, so any etching, onset or end of growth there is unsure. At 300 °C in optB88-vdW the cycles don't settle, but swing, and their mean is given. Such swings need the model's uniform layer, and may not be real. Up to 400 °C the film is etched as IrO3 in only some functionals (350 to 400 °C in rev-vdW-DF2; 375 to 400 °C in optB88-vdW; 50 to 400 °C in RPBE), so that may be their error. At 50 °C that gas's vapour pressure is about 1e-21 Pa in rev-vdW-DF2, 1e-30 Pa in r²SCAN+rVV10, 1e-22 Pa in optB88-vdW and 1e2 Pa in RPBE.", "rev-vdW-DF2": 75.0, "r²SCAN+rVV10": 100.0, "optB88-vdW": 25.0, "RPBE": 0.0}, {"member": "O2 and then H2", "note": "With shared crowding, 50 K. At 275 °C rev-vdW-DF2 favours solid C after Ir(C2H4)2Cp, by 0.79 eV an atom; and IrO2 after O2, by 0.43 eV an atom; and C after H2, by 0.12 eV an atom. The model keeps such atoms on top, for another dose to remove, so a real film may be less pure, or that solid. The precursor's carbon has no sink in the model's main runs, so any that stays shuts the face, and limits the growth by assumption. A lack of deposition by the precursor alone, or a window's upper end, is therefore no sign that it's stable. In the other limit, if its carbon can also become graphite with no barrier, which may be too easy, the precursor alone first goes on depositing at 400 °C in rev-vdW-DF2. Only bare C atoms and chains become graphite, so any other fragments can jam the face, and delay that by over 100 K. IrO2 or IrO3 leaves as fast as its vapour pressure in the model allows at 325 to 650 °C in rev-vdW-DF2; 500 to 650 °C in r²SCAN+rVV10; 325 to 650 °C in optB88-vdW. That rate is an upper bound, and the pressure can be several powers of ten off, so any etching, onset or end of growth there is unsure. Up to 400 °C the film is etched as IrO3 in only some functionals (400 °C in rev-vdW-DF2; 50 to 400 °C in RPBE), so that may be their error. At 50 °C that gas's vapour pressure is about 1e-21 Pa in rev-vdW-DF2, 1e-30 Pa in r²SCAN+rVV10, 1e-22 Pa in optB88-vdW and 1e2 Pa in RPBE.", "rev-vdW-DF2": 175.0, "r²SCAN+rVV10": 275.0, "optB88-vdW": 225.0, "RPBE": 0.0}, {"member": "O2 and then NH3", "note": "With shared crowding, 0 K. At 325 °C rev-vdW-DF2 favours solid C after Ir(C2H4)2Cp, by 0.78 eV an atom; and IrO2 after O2, by 0.40 eV an atom. The model keeps such atoms on top, for another dose to remove, so a real film may be less pure, or that solid. The precursor's carbon has no sink in the model's main runs, so any that stays shuts the face, and limits the growth by assumption. A lack of deposition by the precursor alone, or a window's upper end, is therefore no sign that it's stable. In the other limit, if its carbon can also become graphite with no barrier, which may be too easy, the precursor alone first goes on depositing at 400 °C in rev-vdW-DF2. Only bare C atoms and chains become graphite, so any other fragments can jam the face, and delay that by over 100 K. IrO2 or IrO3 leaves as fast as its vapour pressure in the model allows at 325 to 650 °C in rev-vdW-DF2; 500 to 650 °C in r²SCAN+rVV10; 325 to 650 °C in optB88-vdW. That rate is an upper bound, and the pressure can be several powers of ten off, so any etching, onset or end of growth there is unsure. Up to 400 °C the film is etched as IrO3 in only some functionals (400 °C in rev-vdW-DF2; 50 to 400 °C in RPBE), so that may be their error. At 50 °C that gas's vapour pressure is about 1e-21 Pa in rev-vdW-DF2, 1e-30 Pa in r²SCAN+rVV10, 1e-22 Pa in optB88-vdW and 1e2 Pa in RPBE.", "rev-vdW-DF2": 100.0, "r²SCAN+rVV10": 125.0, "optB88-vdW": 175.0, "RPBE": 0.0}, {"member": "O3", "note": "With shared crowding, 0 K. The precursor's own deposition leaves 175 K of rev-vdW-DF2's window if its carbon can also become graphite with no barrier. At 325 °C rev-vdW-DF2 favours solid C after Ir(C2H4)2Cp, by 0.80 eV an atom; and IrO2 after O3, by 0.97 eV an atom. The model keeps such atoms on top, for another dose to remove, so a real film may be less pure, or that solid. The precursor's carbon has no sink in the model's main runs, so any that stays shuts the face, and limits the growth by assumption. A lack of deposition by the precursor alone, or a window's upper end, is therefore no sign that it's stable. In the other limit, if its carbon can also become graphite with no barrier, which may be too easy, the precursor alone first goes on depositing at 400 °C in rev-vdW-DF2. Only bare C atoms and chains become graphite, so any other fragments can jam the face, and delay that by over 100 K. IrO2 or IrO3 leaves as fast as its vapour pressure in the model allows at 325 to 350 and 425 to 650 °C in rev-vdW-DF2; 500 to 650 °C in r²SCAN+rVV10; 325 to 650 °C in optB88-vdW. That rate is an upper bound, and the pressure can be several powers of ten off, so any etching, onset or end of growth there is unsure. Up to 400 °C the film is etched as IrO3 in only some functionals (50 to 400 °C in RPBE), so that may be their error. At 50 °C that gas's vapour pressure is about 1e-21 Pa in rev-vdW-DF2, 1e-30 Pa in r²SCAN+rVV10, 1e-22 Pa in optB88-vdW and 1e2 Pa in RPBE. Near or below the simulated amounts of O*, DFT's layers rebuild the face or react, so their saturation is unsure, and a real face may go on reacting.", "rev-vdW-DF2": 200.0, "r²SCAN+rVV10": 100.0, "optB88-vdW": 175.0, "RPBE": 0.0}, {"member": "O3 and then H2", "note": "With shared crowding, 125 K. At 300 °C rev-vdW-DF2 favours solid C after Ir(C2H4)2Cp, by 0.79 eV an atom; and IrO2 after O3, by 0.99 eV an atom. The model keeps such atoms on top, for another dose to remove, so a real film may be less pure, or that solid. The precursor's carbon has no sink in the model's main runs, so any that stays shuts the face, and limits the growth by assumption. A lack of deposition by the precursor alone, or a window's upper end, is therefore no sign that it's stable. In the other limit, if its carbon can also become graphite with no barrier, which may be too easy, the precursor alone first goes on depositing at 400 °C in rev-vdW-DF2. Only bare C atoms and chains become graphite, so any other fragments can jam the face, and delay that by over 100 K. IrO2 or IrO3 leaves as fast as its vapour pressure in the model allows at 325 to 350 and 425 to 650 °C in rev-vdW-DF2; 500 to 650 °C in r²SCAN+rVV10; 325 to 650 °C in optB88-vdW. That rate is an upper bound, and the pressure can be several powers of ten off, so any etching, onset or end of growth there is unsure. Up to 400 °C the film is etched as IrO3 in only some functionals (50 to 400 °C in RPBE), so that may be their error. At 50 °C that gas's vapour pressure is about 1e-21 Pa in rev-vdW-DF2, 1e-30 Pa in r²SCAN+rVV10, 1e-22 Pa in optB88-vdW and 1e2 Pa in RPBE.", "rev-vdW-DF2": 200.0, "r²SCAN+rVV10": 275.0, "optB88-vdW": 225.0, "RPBE": 0.0}, {"member": "chd", "note": "With shared crowding, 100 K. The precursor's carbon has no sink in the model's main runs, so any that stays shuts the face, and limits the growth by assumption. A lack of deposition by the precursor alone, or a window's upper end, is therefore no sign that it's stable. In the other limit, if its carbon can also become graphite with no barrier, which may be too easy, the precursor alone first goes on depositing at 400 °C in rev-vdW-DF2. Only bare C atoms and chains become graphite, so any other fragments can jam the face, and delay that by over 100 K. At 250 °C in r²SCAN+rVV10 the cycles don't settle, but swing, and their mean is given. Such swings need the model's uniform layer, and may not be real.", "rev-vdW-DF2": 0.0, "r²SCAN+rVV10": 25.0, "optB88-vdW": 25.0, "RPBE": 0.0}], "agreement": {"margin": 25.0, "all methods but RPBE": {"on_each_member's_sign": {"agree": 7, "disagree": 0, "too_close_to_tell": 16}, "on_each_pair's_order": {"agree": 88, "disagree": 31, "too_close_to_tell": 134}}, "all methods": {"on_each_member's_sign": {"agree": 0, "disagree": 0, "too_close_to_tell": 23}, "on_each_pair's_order": {"agree": 0, "disagree": 31, "too_close_to_tell": 222}}, "r²SCAN+rVV10 against rev-vdW-DF2": {"on_each_member's_sign": {"agree": 8, "disagree": 0, "too_close_to_tell": 15}, "on_each_pair's_order": {"agree": 97, "disagree": 31, "too_close_to_tell": 125}, "mean_difference": 31.5, "mean_absolute_difference_as_percent_of_the_mean_size": 101.9, "mean_absolute_difference_in_changes_between_members_as_percent_of_their_mean_size": 121.9}, "optB88-vdW against rev-vdW-DF2": {"on_each_member's_sign": {"agree": 9, "disagree": 0, "too_close_to_tell": 14}, "on_each_pair's_order": {"agree": 134, "disagree": 0, "too_close_to_tell": 119}, "mean_difference": 4.35, "mean_absolute_difference_as_percent_of_the_mean_size": 22.2, "mean_absolute_difference_in_changes_between_members_as_percent_of_their_mean_size": 29.4}, "RPBE against rev-vdW-DF2": {"on_each_member's_sign": {"agree": 0, "disagree": 0, "too_close_to_tell": 23}, "on_each_pair's_order": {"agree": 0, "disagree": 0, "too_close_to_tell": 253}, "mean_difference": -58.7, "mean_absolute_difference_as_percent_of_the_mean_size": 100.0, "mean_absolute_difference_in_changes_between_members_as_percent_of_their_mean_size": 100.0}}}]}